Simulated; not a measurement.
{"material": "C2/m CuAl(001) on P-4m2 AlInP₂(100) [zincblende (110)]", "family": "metals on semiconductors and insulators", "design": {"substrate": "AlInP2", "film": "CuAl", "fit": 1}, "method": "One abrupt interface between two stoichiometric slabs in vacuum, at 0 K, with the film strained to the substrate. Indices are on the axes of each space group's standard setting. Each crystal was relaxed beforehand in r²SCAN+rVV10 in VASP. The learned potential PET-MAD ranked its faces and endings, and with D3 chose the arrangement, and but for magnetic metals and some other magnets set the film's thinning and inner displacements and each slab's far face, which DFT holds as they are. r²SCAN+rVV10 in our DFT code (PAW, 480 eV, dipole correction) relaxed up to 6 Å on each side of the interface, and the same atoms of each slab alone, for up to three pairs of endings. The values are those of the pair with the highest work of separation less the cost of its two cuts, which is the potential's less what the bare slabs gain in DFT. Band edges are those of the unstrained bulk crystals in HSE06, plus any spin–orbit shift from r²SCAN in VASP, lined up by the atoms' potentials in each slab's middle, and followed to the interface along any field there.", "check_against_measurements": {"summary": "The barriers were compared with published measurements on 249 pairs, whatever face was measured and with a pair's two barriers related by its measured gap, and were 0.45 eV off for electrons and 0.53 for holes (root mean square), with the largest misses on wide gaps. Their differences between two substrates under one metal beat predicting none, though for electrons only narrowly without the gaps of over 5 eV, but those between two metals on one substrate didn't: they were 0.44 eV off against 0.38, though 70% of those measured at 0.2 eV or more had the right sign. The works were compared with those of 62 pairs, mostly from liquid drops on ceramics or glass and then raised by 28% (the median by which the solid metals' calculated surface energies exceed their liquids' measured surface tensions), and were 0.76 J/m² too high on average, most of all on nitrides, SiC and diamond, and their differences were worse than predicting none (1.04 against 0.54 J/m²). The dipole is unchecked. Where two metals' barriers were calculated to differ by 0.65 eV or more, the measured difference was typically a third of that, so a ranking of metals is the calculation's, and may not hold in real contacts. The 25 electron barriers that were calculated at 0.6 eV or less, with 1.5 eV or more for holes, were 0.5 eV too low on average. About a fifth of the library was added after this comparison: most of its magnets, ordered alloys and semimetals, every crystal of over 24 atoms, and those with Pr, Nd or a noble gas. Eleven electron barriers with those metals, seven of them Cr's, were then 0.77 eV off, or 0.43 without Cr on BN, which was 2.2 eV too low. Three more were stopped unfinished.", "properties": {"electron barrier": {"bar": "missed, with an error in a change of substrate of 0.63 eV, against a bar of 0.40 and 1.31 for predicting no change", "least_change_taken_as_resolved": "0.65 eV"}, "hole barrier": {"bar": "missed, with an error in a change of substrate of 0.80 eV, against a bar of 0.40 and 1.71 for predicting no change", "least_change_taken_as_resolved": "0.8 eV"}}, "failed": {"a barrier's change between two metals on one substrate": "an error of 0.44 eV, against a bar of 0.40 and 0.38 for predicting no change", "work of separation": "an error in a change of 1.04 J/m², against a bar of 0.45 and 0.54 for predicting no change"}}, "known_limit": "Against measurements of liquid metals on crystals with a gap, this method's works of separation did worse than predicting no change. They are those of ideal, clean faces, and can be many times the measured ones, above all on diamond, SiC and nitrides.", "warnings": ["Under this face, AlInP₂'s ordered cell has planes with unlike shares of In and Al, where a random alloy's are alike. So its bare levels and the values belong to this ordering and ending, and needn't be the alloy's.", "AlInP₂ is a small ordered cell, which stands for a crystal whose mixed atoms are usually disordered. Its gap and band edges may differ from a random one's by a few tenths of an eV.", "Nothing tests how far the two crystals would react in time, or whether this interface could be grown. Other faces, endings or oxygen contents can give very different values."], "substrate": {"formula": "AlInP2", "space_group": "P-4m2", "lattice_lengths_A": [4.0, 4.0, 5.688], "face": "(100)", "cells_in_the_ending": 1, "outer_planes_before_relaxing": "InP, AlP at 2.0 Å", "on_the_relaxed_bare_face": "each element's outermost atom lies at a depth of 0.0 Å for P, 0.6 Å for In and 2.1 Å for Al", "hse06_gap_eV": 2.19, "r2scan_rvv10_gap_without_spin_orbit_coupling_eV": 1.84, "spin_orbit_coupling_included": true, "bare_ionisation_energy_eV": 5.78, "bare_electron_affinity_eV": 3.59}, "film": {"formula": "CuAl", "space_group": "C2/m", "lattice_lengths_A": [11.932, 4.062, 6.834], "face": "(001)", "cells_in_the_ending": 1, "outer_planes_before_relaxing": "Cu₂, Al₂ at 1.4 Å, Al at 1.7 Å, Cu₂ at 3.0 Å", "on_the_relaxed_bare_face": "each element's outermost atom lies at a depth of 0.0 Å for Cu and 1.3 Å for Al", "note": "The lattice lengths are the unstrained crystal's, and the bare levels the strained film's.", "bare_work_function_eV": 4.47}, "fit": "2 cells of CuAl(001) on 2 of AlInP₂(100), with [010] along [010], in 45.5 Å² and 100 atoms; the film is strained by −1.5% and −4.7% in the plane and +3.0% along its normal", "values": {"electron_barrier_eV": 0.93, "hole_barrier_eV": 1.25, "work_of_separation_J_per_m2": 1.92, "shortest_distance_across_A": 2.27, "interface_dipole_eV": -0.06}, "standard_errors": {"work_of_separation_J_per_m2": 0.01, "electron_barrier_eV": 0.1, "hole_barrier_eV": 0.1, "interface_dipole_eV": 0.12, "shortest_distance_across_A": 0.04}, "definitions": {"electron_barrier_eV": "The substrate's conduction edge less the Fermi level.", "hole_barrier_eV": "The Fermi level less the substrate's valence edge.", "work_of_separation_J_per_m2": "The energy to part the interface into two relaxed slabs, with the film still strained.", "shortest_distance_across_A": "The shortest distance between an atom of the substrate and one of the film.", "interface_dipole_eV": "How far joining raises the film's levels against the substrate's, from where a common vacuum level puts them.", "standard_errors": "Rough allowances for tied endings, a field in a slab, charge in r²SCAN's bands or a semimetal's gap on the k-mesh. They aren't statistical, and leave out the method's own error."}, "search": ["the learned potential PET-MAD, with D3's dispersion, relaxed 96 placings of 6 pairs of endings, and has a work of separation of 2.05 J/m² for this one", "AlInP₂ ends, before relaxing and in one cell of its face, in InP, AlP at 2.0 Å", "CuAl ends, before relaxing and in one cell of its face, in Cu₂, Al₂ at 1.4 Å, Al at 1.7 Å, Cu₂ at 3.0 Å", "AlInP₂'s indices are on its ordered cell's axes, and its (100) is the (110) face of its parent zincblende"], "other_endings": ["in the same DFT with AlInP₂ ending in AlP, InP at 2.0 Å, which ranks 0.02 J/m² behind: electron barrier 0.73 eV, hole barrier 1.45 eV, dipole −0.04 eV and work of separation 1.89 J/m², with a bare ionisation energy of 5.96 eV for AlInP₂ and Cu–P nearest across (its joined cell's furthest atom, of P, moved 0.84 Å)", "in the same DFT with CuAl ending in Cu₂, CuAl₂ at 1.3 Å, Cu₂ at 2.7 Å, which ranks 0.06 J/m² behind: electron barrier 1.02 eV, hole barrier 1.16 eV, dipole +0.18 eV and work of separation 1.91 J/m², with a bare work function of 4.80 eV for CuAl and Cu–P nearest across (its joined cell's furthest atom, of In, moved 0.50 Å)", "another pair of endings ties with the first, in this ranking or in the potential's alone, so its values could have come first"], "bonding": "shortest distance across 2.27 Å (Cu–P, the film's atom first); contacts within 1.17 times their covalent radii and 0.7 Å of both atoms' shortest: Cu–P 8.8 per nm² at 2.27–2.37 Å, Cu–In 8.8 per nm² at 2.62–2.63 Å, Al–In 4.4 per nm² at 2.94 Å", "structure": {"cell_A": [[4.0, 0.0, 0.0], [0.0, 11.376, 0.0], [0.0, 0.0, 50.4]], "symbols": "Al P In P Al P In P Al P In P Al P In P Al P In P Al P In P Al P In P Al P In P Al P In P Al P In P Al Cu Al Cu Cu Al Al Al Cu Cu Al Cu Al Cu Cu Al Al Al Cu Cu Al Cu Al Cu Cu Al Al Al Cu Cu Al Cu Al Cu Cu Al Al Al Cu Cu Al Cu Al Cu Cu Al Al Al Cu Cu Al Cu Al Cu Cu Al Al Al Cu Cu", "substrate_atoms": 40, "positions_from_the_learned_potential_A": [[2.0, 2.47, 8.03], [4.0, 1.45, 7.35], [0.0, 0.02, 9.48], [2.0, 4.16, 9.65], [2.0, 2.83, 11.62], [0.0, 1.53, 11.56], [0.0, 0.0, 13.59], [2.0, 4.14, 13.59], [2.0, 2.84, 15.59], [0.0, 1.55, 15.59], [0.0, 0.0, 17.59], [2.0, 4.14, 17.59], [2.0, 2.84, 19.59], [0.0, 1.55, 19.59], [3.96, 11.37, 21.6], [2.03, 4.15, 21.58], [1.87, 2.89, 23.57], [3.89, 1.58, 23.58], [0.28, 0.29, 25.71], [1.53, 4.1, 25.58], [2.0, 8.16, 8.03], [4.0, 7.14, 7.35], [0.0, 5.71, 9.48], [2.0, 9.85, 9.65], [2.0, 8.52, 11.62], [0.0, 7.21, 11.56], [0.0, 5.69, 13.59], [2.0, 9.83, 13.59], [2.0, 8.53, 15.59], [0.0, 7.24, 15.59], [0.0, 5.69, 17.59], [2.0, 9.83, 17.59], [2.0, 8.53, 19.59], [0.0, 7.24, 19.59], [0.04, 5.69, 21.6], [1.97, 9.83, 21.58], [2.13, 8.58, 23.58], [0.1, 7.27, 23.58], [3.7, 5.96, 25.71], [2.45, 9.79, 25.59], [0.98, 4.34, 43.04], [2.98, 5.73, 43.05], [2.98, 1.42, 42.95], [2.98, 3.65, 41.8], [0.98, 2.14, 41.77], [2.98, 5.81, 40.45], [0.99, 3.9, 40.2], [2.99, 1.99, 39.98], [0.98, 5.68, 38.68], [2.98, 4.14, 38.67], [0.98, 0.67, 37.36], [2.99, 2.05, 37.35], [0.99, 3.44, 37.34], [0.98, 5.65, 36.04], [2.99, 4.11, 35.98], [2.98, 2.1, 34.68], [2.99, 5.88, 34.46], [0.99, 3.97, 34.25], [0.98, 1.97, 32.94], [2.98, 0.43, 32.89], [2.99, 2.64, 31.59], [0.98, 4.02, 31.59], [2.98, 5.41, 31.59], [1.0, 1.94, 30.27], [3.0, 0.4, 30.25], [0.99, 4.07, 28.97], [3.02, 2.1, 28.65], [2.95, 5.93, 28.57], [3.07, 3.93, 27.24], [1.06, 2.37, 27.15], [2.98, 10.03, 43.04], [0.98, 0.05, 43.05], [0.98, 7.11, 42.95], [0.98, 9.33, 41.8], [2.98, 7.82, 41.77], [0.98, 0.12, 40.45], [2.99, 9.58, 40.2], [0.99, 7.68, 39.98], [2.98, 11.37, 38.68], [0.98, 9.83, 38.67], [2.98, 6.36, 37.36], [0.99, 7.74, 37.35], [2.98, 9.13, 37.34], [2.98, 11.34, 36.04], [0.99, 9.79, 35.98], [0.98, 7.79, 34.68], [0.99, 0.2, 34.46], [2.99, 9.66, 34.25], [2.98, 7.66, 32.94], [0.98, 6.12, 32.89], [0.98, 8.33, 31.59], [2.99, 9.71, 31.59], [0.99, 11.1, 31.59], [2.97, 7.63, 30.28], [0.97, 6.09, 30.26], [2.98, 9.75, 28.96], [0.94, 7.79, 28.65], [1.01, 0.24, 28.56], [0.88, 9.62, 27.23], [2.9, 8.04, 27.15]], "relaxed_positions_A": [[2.0, 2.47, 8.03], [4.0, 1.45, 7.35], [0.0, 0.02, 9.48], [2.0, 4.16, 9.65], [2.0, 2.83, 11.62], [0.0, 1.53, 11.56], [0.0, 0.0, 13.59], [2.0, 4.14, 13.59], [2.0, 2.84, 15.59], [0.0, 1.55, 15.59], [0.0, 0.0, 17.59], [2.0, 4.14, 17.59], [2.0, 2.84, 19.59], [0.0, 1.55, 19.59], [3.96, 11.37, 21.59], [2.03, 4.14, 21.58], [1.88, 2.88, 23.59], [3.9, 1.56, 23.58], [0.26, 0.32, 25.76], [1.52, 4.09, 25.6], [2.0, 8.16, 8.03], [4.0, 7.14, 7.35], [0.0, 5.71, 9.48], [2.0, 9.85, 9.65], [2.0, 8.52, 11.62], [0.0, 7.21, 11.56], [0.0, 5.69, 13.59], [2.0, 9.83, 13.59], [2.0, 8.53, 15.59], [0.0, 7.24, 15.59], [0.0, 5.69, 17.59], [2.0, 9.83, 17.59], [2.0, 8.53, 19.59], [0.0, 7.24, 19.59], [0.04, 5.69, 21.6], [1.97, 9.83, 21.58], [2.12, 8.56, 23.59], [0.09, 7.25, 23.58], [3.72, 6.01, 25.76], [2.47, 9.78, 25.61], [0.98, 4.38, 43.11], [2.98, 5.78, 43.12], [2.98, 1.46, 43.02], [2.98, 3.69, 41.87], [0.98, 2.18, 41.84], [2.99, 5.85, 40.52], [0.99, 3.94, 40.27], [2.99, 2.03, 40.05], [0.98, 5.72, 38.75], [2.99, 4.18, 38.74], [0.99, 0.71, 37.43], [2.99, 2.1, 37.42], [0.99, 3.48, 37.41], [0.99, 5.69, 36.11], [2.99, 4.15, 36.05], [2.98, 2.14, 34.75], [2.99, 5.93, 34.53], [0.99, 4.02, 34.32], [0.98, 2.01, 33.01], [2.99, 0.47, 32.96], [2.99, 2.65, 31.64], [0.98, 4.05, 31.64], [2.98, 5.46, 31.64], [1.0, 1.99, 30.29], [3.0, 0.41, 30.29], [0.98, 4.09, 28.99], [3.02, 2.1, 28.66], [2.96, 5.93, 28.6], [3.06, 3.94, 27.25], [1.06, 2.37, 27.17], [2.98, 10.07, 43.11], [0.98, 0.09, 43.12], [0.98, 7.15, 43.02], [0.98, 9.37, 41.87], [2.98, 7.87, 41.84], [0.99, 0.17, 40.52], [2.99, 9.62, 40.27], [0.99, 7.72, 40.05], [2.98, 11.41, 38.75], [0.99, 9.87, 38.74], [2.99, 6.4, 37.43], [0.99, 7.78, 37.42], [2.99, 9.17, 37.41], [2.99, 11.38, 36.11], [0.99, 9.83, 36.05], [0.98, 7.83, 34.75], [0.99, 0.24, 34.53], [2.99, 9.7, 34.32], [2.98, 7.7, 33.01], [0.99, 6.16, 32.96], [0.98, 8.34, 31.64], [2.99, 9.74, 31.64], [0.99, 11.15, 31.64], [2.97, 7.67, 30.29], [0.97, 6.1, 30.29], [2.99, 9.78, 28.99], [0.95, 7.78, 28.66], [1.01, 0.24, 28.6], [0.9, 9.62, 27.24], [2.91, 8.06, 27.17]], "largest_force_eV_per_A": 0.01}, "run_times": ["structure search with the learned potential PET-MAD and D3 (100 atoms): 233 s on 16 vCPUs (Intel Xeon).", "r²SCAN+rVV10 potentials and edges of a bulk crystal in our DFT code (4 atoms): 5 s on 16 vCPUs (AMD EPYC).", "HSE06 band edges of a bulk crystal in our DFT code (4 atoms): 7 s on 16 vCPUs (AMD EPYC).", "r²SCAN+rVV10 relaxation of a slab in our DFT code, 7 runs (40 to 100 atoms): 38 to 298 s each on 16 vCPUs (AMD EPYC, Intel Xeon).", "r²SCAN+rVV10 single point of a slab in our DFT code, 7 runs (40 to 100 atoms): 28 to 263 s each on 16 vCPUs (AMD EPYC)."]}